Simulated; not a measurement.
{"formula": "KPtAtO6", "space_group": "P312", "property": "Bader charges", "method": {"name": "r²SCAN, with Bader's analysis of the density", "program": "our DFT code", "known_error": "In our tests on over 100 crystals, our DFT code's and VASP's mean charges of an element differed by 0.01 e in the median, and by about 0.3 e at most, in perchlorates, where our DFT code's match a calculation with all the electrons."}, "notes": ["A Bader charge is not an oxidation state: in a salt it's usually smaller, and in an alloy it also counts how the atoms share the space.", "Our own script averages the atoms' charges, and gives any maximum of the density on a bond between two like atoms of a non-metal or metalloid to those atoms.", "The values leave out spin–orbit coupling.", "The remaining notes are on the crystal's structure and ground state.", "Nearly all the compounds of At from which the hull is built are copies of like elements' compounds, so a missing competing phase is likelier than usual.", "Spin–orbit coupling, left out unless a result names it, is strong in At. In our r²SCAN tests it raised four astatides' formation energies by 0.2 eV per At atom, lowered KAtF₄'s by as much, and narrowed the astatides' gaps by up to 0.9 eV.", "In our tests on compounds of Rh, Ir, Pd, Pt or Au with oxygen or a halogen, the gap in r²SCAN was typically 30 to 50% narrower than HSE06's, which may itself be too wide."], "values": {"mean_charges_e": {"K": 0.9, "Pt": 1.76, "At": 3.07, "O": -0.95}, "mean_basin_volumes_Å3": {"K": 20.8, "Pt": 12.2, "At": 12.8, "O": 16.0}}, "structure": {"cell": {"a": 5.338, "c": 5.998}, "sites": [["K", "1a", 0, 0, 0], ["Pt", "1d", "1/3", "2/3", 0.5], ["At", "1f", "2/3", "1/3", 0.5], ["O", "6l", 0.0095, 0.3712, 0.6828]], "relaxed_in": "r²SCAN", "starting_structure": "a guess, made by putting other elements into another crystal's structure, with its cell estimated from like compounds, by learned potentials and a fit to DFT's volumes"}, "ground_state": {"method": "r²SCAN", "program": "our DFT code", "energy_above_hull_meV_per_atom": 77, "magnetic_order": "none"}, "notes_on_the_results": {"notes": ["The basins leave out 4% of the cell, where the density is under 0.001 electrons per bohr³."]}, "run_times": {"this_property": ["Our DFT code, r²SCAN single point with Bader charges (9 atoms, 7×7×7 k-mesh): 23 s on 4 vCPUs (Intel Xeon)."]}}